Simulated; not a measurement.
{"subject": "a clean grain boundary", "material": "TiN (rock salt)", "boundary": "Σ11 (113)[1-10] symmetric tilt boundary", "method": "Plane-wave PAW DFT in our DFT code, at 0 K, without vibrations or spin–orbit coupling. The cell is a periodic bicrystal of 40 atoms, with two equivalent boundaries about 14 Å apart. r²SCAN relaxed its atoms (to 0.01 eV/Å, from a shaken start in place of the program's test for saddles) and its third vector, with the other two held at r²SCAN's bulk lattice. The boundary's energy is the bicrystal's excess over the perfect crystal, on the same k-points in the plane. The work of separation is the energy to part one boundary into two faces in 2 times its repeat, so it has no plastic work and no larger reconstruction. The faces are as the cut leaves them, and may keep part of the boundary. They may also be rough, or rebuild within that repeat as they relax. r²SCAN relaxed the faces on a coarser mesh, and their energy is on one as fine as the bicrystal's. Wherever its k-points in the plane aren't the bicrystal's, the work counts from a further single point of the bicrystal on them. The values in PBEsol and RPBE are single points on r²SCAN's structures, scaled evenly to each method's own bulk volume. The bicrystal's mesh has 230 k-points, a Gaussian smearing of 0.15 eV is extrapolated to none, and the smooth cutoff's middle is 510 eV in r²SCAN, 480 eV in PBEsol and 480 eV in RPBE. The search for lower electronic states was on for these energies.", "search": "Potentials only proposed the structures. 621 trials, many with annealing, varied the grains' slide and the boundary's number of atoms, in repeats of up to 6 coincidence cells, at the crystal's own composition. Most ran on the learned potential NEP89, and the learned potential PET-MAD ranked the best. The first two searches, which were independent, ended on the same energy. r²SCAN relaxed 6 candidates, and this is the lowest that ended soundly, or the simplest within 0.003 J/m² plus 0.7% of it. The cut is the weakest that the potential found in 293 trials, in the boundary's own repeat and a larger one. It tried flat and wavy cuts, and others from annealing which side each atom goes to, on a fitted count of broken bonds.", "lab_check": "Our energies of conducting compounds' boundaries have no lab check, as we found no usable measurement.", "our_tests": "These are of samples from all our crystals. Of 62 boundaries searched again, about three times as long and from other seeds, 4 fell by 3 to 5% in energy and no other by over 1%. In 30, grains 1.7 times as thick changed the energy by 1.3% on average (at most 6.5%), and the excess volume by 0.03 Å (10% of its mean). Relaxing 13 again, with no symmetry and the program's own tolerances and test for saddles, left 12 within 0.5%, while one grain of the other transformed. On six, VASP's r²SCAN was within 3% of our DFT code's in the work of separation, and in the energy within 4%, or 0.003 J/m² for a twin of 0.02.", "doubts": ["Its work of separation is an upper bound, as a larger repeat or a further search may find a weaker cut."], "geometry": {"relation": "The upper grain is the lower one turned by 180° about the boundary's normal.", "disorientation_deg": 50.5, "lower_grain's_directions": {"x": "[1-10]", "y": "[33-2]"}, "r²SCAN_lattice_constants_A": [4.232, 4.232, 4.232], "in_series": ["symmetric tilt about [1-10], at 50.5° (the tilt angle, which is 0° on (001))", "symmetric tilt about [11-2], at 63.0° (the tilt angle, which is 0° on (1-10))", "the misorientation of the (113) twin, on other planes through [1-10], at 0° (the plane's inclination to (113))"]}, "boundary_energy_J_m2": {"r²SCAN": 2.696, "PBEsol": 2.869, "RPBE": 2.146}, "work_of_separation_J_m2": {"r²SCAN": 2.17, "PBEsol": 2.19, "RPBE": 1.59}, "agreement": "The methods agree on the sign of the boundary's energy, and span 27% of r²SCAN's value. The methods agree on the sign of the work of separation, and span 28% of r²SCAN's value.", "r²SCAN_plain_faces": {"about": "r²SCAN relaxed the perfect crystal's slab, 14 Å thick or more and in its smallest repeat, at the flat cut on this plane that the potential found weakest. Where the grains' planes differ, it's the mean of their two slabs. They weren't rebuilt, and here lie well above the faces that the boundary's own cut leaves. The work to those faces is the work of that cleaving less the boundary's energy.", "work_of_cleaving_the_perfect_crystal_J_m2": 5.26, "work_of_separation_to_those_faces_J_m2": 2.57}, "r²SCAN_form": {"about": "A bond joins unlike atoms within 2.64 Å, so any between like atoms go uncounted. An atom is disturbed if its nearest shells, of twelve or more atoms, lie, as a root mean square, over a tenth of the shortest bond from their places in either grain. A hole's radius is the distance from its middle to the nearest nucleus. Counts are for one boundary.", "excess_volume_A3_per_A2": 1.03, "repeat_in_coincidence_cells": 1, "repeat's_area_A2": 14.9, "the_boundary's_plane_is": "no mirror or glide plane", "disturbed_atoms_per_nm2": 53.9, "net_bonds_missing_per_nm2": 26.9, "bonds_cut_in_separation_per_nm2": 13.5, "shortest_distances_A": {"bicrystal": {"N–N": 2.84, "N–Ti": 1.88, "Ti–Ti": 2.81}, "bulk": {"N–N": 2.99, "N–Ti": 2.12, "Ti–Ti": 2.99}}, "roomiest_hole's_radius_A": {"bicrystal": 2.31, "bulk": 1.83}}, "r²SCAN_sites": {"about": "The 8 most disturbed of the boundary's unlike sites, and then the bulk's.", "columns": ["element", "height_over_the_boundary_A", "in_each_repeat", "bonds", "shortest_bond_A", "mean_bond_A", "voronoi_volume_A3", "bader_charge_e"], "rows": [["Ti", -1.03, 1, 4, 1.88, 2.0, 12.4, 1.65], ["N", 0.85, 1, 4, 1.88, 2.01, 12.9, -1.63], ["N", -1.52, 1, 5, 2.02, 2.09, 12.2, -1.8], ["Ti", 1.51, 1, 5, 1.97, 2.05, 10.8, 1.9], ["Ti", -2.29, 1, 5, 2.01, 2.09, 11.9, 1.67], ["N", 2.03, 1, 5, 2.06, 2.08, 12.1, -1.72], ["Ti", 2.56, 1, 6, 2.03, 2.11, 9.4, 1.91], ["N", -2.82, 1, 6, 2.08, 2.11, 9.4, -1.92], ["Ti", "bulk", null, 6, 2.12, 2.12, 9.5, 1.83], ["N", "bulk", null, 6, 2.12, 2.12, 9.5, -1.83]]}, "r²SCAN_other_forms": [{"repeat_in_coincidence_cells": 1, "boundary_energy_J_m2": 2.843, "excess_volume_A3_per_A2": 0.93}, {"repeat_in_coincidence_cells": 5, "boundary_energy_J_m2": 2.881, "excess_volume_A3_per_A2": 1.21}], "r²SCAN_structure": {"about": "The relaxed bicrystal, in Cartesian Å. One boundary lies at z = 13.79, and the other at about 0.", "cell": [[2.993, 0.0, 0.0], [1.496, 4.963, 0.0], [0.0, 0.0, 27.58]], "atoms": ["N 0.75 2.05 0.85", "Ti 2.24 3.29 1.51", "N 3.74 4.62 2.03", "Ti 0.75 0.97 2.56", "N 2.24 2.39 3.27", "Ti 3.74 3.74 3.97", "N 0.75 0.13 4.55", "Ti 2.24 1.49 5.16", "N 3.74 2.82 5.86", "Ti 2.24 4.19 6.46", "N 2.24 0.58 7.10", "Ti 0.75 1.93 7.76", "N 2.24 3.29 8.37", "Ti 3.74 4.62 9.04", "N 0.75 1.03 9.67", "Ti 2.24 2.44 10.28", "N 3.74 3.75 10.97", "Ti 0.75 0.20 11.50", "N 2.24 1.45 12.27", "Ti 3.74 2.71 12.76", "N 3.74 2.92 14.63", "Ti 2.24 1.68 15.30", "N 0.75 0.34 15.82", "Ti 3.74 3.99 16.35", "N 2.24 2.58 17.06", "Ti 0.75 1.22 17.76", "N 3.74 4.83 18.34", "Ti 2.24 3.48 18.95", "N 0.75 2.14 19.65", "Ti 2.24 0.78 20.25", "N 2.24 4.39 20.89", "Ti 3.74 3.03 21.55", "N 2.24 1.67 22.16", "Ti 0.75 0.35 22.83", "N 3.74 3.93 23.46", "Ti 2.24 2.52 24.07", "N 0.75 1.21 24.76", "Ti 3.74 4.77 25.29", "N 2.24 3.51 26.06", "Ti 0.75 2.26 26.55"]}, "run_times": ["search for the boundary's low forms, on the learned potential NEP89 (in LAMMPS) and the learned potential PET-MAD, 2 runs: 422 to 509 s each on 16 vCPUs (AMD EPYC, Intel Xeon).", "r²SCAN relaxation of the bulk, in our DFT code (2 atoms): 16 s on 16 vCPUs (AMD EPYC).", "r²SCAN relaxation of one form of the boundary, with single points of it and of the perfect crystal, in our DFT code, 5 runs (40 to 120 atoms): 85 to 310 s each on 16 vCPUs (AMD EPYC).", "r²SCAN relaxation of one form of the boundary, with single points of it and of the perfect crystal, in our DFT code (196 atoms): 519 s on 32 vCPUs (AMD EPYC).", "choice of the supercell (200 atoms): 2 s on 16 vCPUs (AMD EPYC).", "r²SCAN relaxation of the boundary's supercell, in our DFT code, 2 runs (200 atoms): 118 to 180 s each on 16 vCPUs (AMD EPYC).", "search for the weakest cut, on the learned potential PET-MAD, 2 runs (40 to 80 atoms): 62 to 79 s each on 16 vCPUs (AMD EPYC, Intel Xeon).", "r²SCAN relaxation and single point of the cleaved cell, in our DFT code, 2 runs (40 atoms): 830 to 902 s each on 16 vCPUs (AMD EPYC).", "r²SCAN single points of the bicrystal and the perfect crystal, in our DFT code, 2 runs (40 atoms): 222 to 272 s each on 16 vCPUs (AMD EPYC).", "search for the weakest cut, by annealing on broken bonds and then on the learned potential PET-MAD, 2 runs (40 to 80 atoms): 75 to 138 s each on 16 vCPUs (AMD EPYC).", "r²SCAN relaxation and single point of the cleaved cell, in our DFT code (80 atoms): 66 s on one H100.", "r²SCAN single point of the bicrystal, on the k-points of its wider cleaved cell, in our DFT code (40 atoms): 24 s on one H100.", "PBEsol relaxation of the bulk, in our DFT code (2 atoms): 14 s on 16 vCPUs (AMD EPYC).", "PBEsol single points of the bicrystal and the perfect crystal, in our DFT code (40 atoms): 138 s on 16 vCPUs (AMD EPYC).", "PBEsol single point of the cleaved cell, in our DFT code (80 atoms): 23 s on one H100.", "PBEsol single point of the bicrystal, on the k-points of its wider cleaved cell, in our DFT code (40 atoms): 17 s on one H100.", "RPBE relaxation of the bulk, in our DFT code (2 atoms): 17 s on 16 vCPUs (AMD EPYC).", "RPBE single points of the bicrystal and the perfect crystal, in our DFT code (40 atoms): 124 s on 16 vCPUs (AMD EPYC).", "RPBE single point of the cleaved cell, in our DFT code (80 atoms): 26 s on one H100.", "RPBE single point of the bicrystal, on the k-points of its wider cleaved cell, in our DFT code (40 atoms): 16 s on one H100.", "r²SCAN single points of the bicrystal and the perfect crystal, in our DFT code (196 atoms): 2,970 s on 32 vCPUs (AMD EPYC).", "search for the perfect crystal's weakest flat cut, on the learned potential PET-MAD (22 atoms): 16 s on 8 vCPUs (AMD EPYC).", "r²SCAN relaxation and single point of the cleaved cell, in our DFT code (22 atoms): 1,007 s on 8 vCPUs (AMD EPYC)."]}